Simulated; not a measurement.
{"series": "Adsorption of the dimethylaminosilanes on Si(111), with one H on each top Si atom", "what_changes": "the number of amino groups", "about": "These values are gathered from the members' own records, and the series may have further members that aren't given here. A pair of members is compared in the methods that have both. The methods disagree on it if two put it in opposite orders, each by more than any stated margin, and it's otherwise too close to tell if one is within that margin. Signs are counted likewise. A percentage is null where the mean size is within the margin. Agreement between methods doesn't show that they're right.", "quantities": [{"quantity": "adsorption energy, in eV", "methods_and_checks": ["Plane-wave PAW DFT, with one adsorbate in a periodic slab's cell. A learned potential proposed the poses, r²SCAN+rVV10 relaxed the best, and the other functionals took its lowest structure, which they relaxed again on metals and left as it was elsewhere, so another form may be lower in them. Each value is for the lowest structure found in which the adsorbate stays whole, counted from the clean slab and the free adsorbate, and is negative for binding. A member that reacted in every start, or in effect in its lowest structure, is missing. Reactions weren't searched for and no barrier was calculated, so a member with no remark on a lower product may be only metastable too. Members can also differ in their cell, as each one's coverage shows, and unlike surfaces in their slab's thickness and in how fully they're ended."], "members": [{"member": "SiH4", "note": "0.9 per nm²; no bond to the surface; its class is unchecked against measurements", "r²SCAN+rVV10": -0.12, "rev-vdW-DF2": -0.14, "RPBE-D3": -0.14, "HSE06-D3": -0.21, "ωB97M-V": -0.17}, {"member": "SiH3(NMe2)", "note": "0.9 per nm²; no bond to the surface; its class is unchecked against measurements", "r²SCAN+rVV10": -0.28, "rev-vdW-DF2": -0.32, "RPBE-D3": -0.31, "HSE06-D3": -0.41, "ωB97M-V": -0.37}, {"member": "SiH2(NMe2)2", "note": "0.9 per nm²; no bond to the surface; its class is unchecked against measurements", "r²SCAN+rVV10": -0.39, "rev-vdW-DF2": -0.4, "RPBE-D3": -0.41, "HSE06-D3": -0.51, "ωB97M-V": -0.5}, {"member": "SiH(NMe2)3", "note": "0.9 per nm²; no bond to the surface; its class is unchecked against measurements", "r²SCAN+rVV10": -0.49, "rev-vdW-DF2": -0.49, "RPBE-D3": -0.48, "HSE06-D3": -0.66, "ωB97M-V": -0.65}], "agreement": {"margin": 0.05, "all methods": {"on_each_member's_sign": {"agree": 4, "disagree": 0}, "on_each_pair's_order": {"agree": 6, "disagree": 0}}, "rev-vdW-DF2 against r²SCAN+rVV10": {"on_each_member's_sign": {"agree": 4, "disagree": 0}, "on_each_pair's_order": {"agree": 6, "disagree": 0}, "mean_difference": -0.0175, "mean_absolute_difference_as_percent_of_the_mean_size": 5.5, "mean_absolute_difference_in_changes_between_members_as_percent_of_their_mean_size": 10.7}, "RPBE-D3 against r²SCAN+rVV10": {"on_each_member's_sign": {"agree": 4, "disagree": 0}, "on_each_pair's_order": {"agree": 6, "disagree": 0}, "mean_difference": -0.015, "mean_absolute_difference_as_percent_of_the_mean_size": 6.2, "mean_absolute_difference_in_changes_between_members_as_percent_of_their_mean_size": 9.8}, "HSE06-D3 against r²SCAN+rVV10": {"on_each_member's_sign": {"agree": 4, "disagree": 0}, "on_each_pair's_order": {"agree": 6, "disagree": 0}, "mean_difference": -0.128, "mean_absolute_difference_as_percent_of_the_mean_size": 39.8, "mean_absolute_difference_in_changes_between_members_as_percent_of_their_mean_size": 20.5}, "ωB97M-V against r²SCAN+rVV10": {"on_each_member's_sign": {"agree": 4, "disagree": 0}, "on_each_pair's_order": {"agree": 6, "disagree": 0}, "mean_difference": -0.103, "mean_absolute_difference_as_percent_of_the_mean_size": 32.0, "mean_absolute_difference_in_changes_between_members_as_percent_of_their_mean_size": 28.7}}}]}